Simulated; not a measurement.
{"formula": "Hf3Mn2Ga", "space_group": "P4/mmm", "property": "plasma frequency and Fermi velocity", "method": {"name": "r²SCAN", "program": "The DFT code and BoltzTraP2 26.3.1", "known_error": "In our tests on 28 metals, its plasma frequencies missed the measured ones by 13% in the median and were mostly too high, most of all in the magnets Fe and FeSn, at 1.7 and 2.6 times the measured."}, "notes": ["BoltzTraP2 interpolated the bands from 198 irreducible k-points. The sums over the Fermi surface are at 300 K, without spin–orbit coupling. The plasma frequency is Drude's, unscreened. All electrons are taken to have one mean free path λ, which isn't calculated. Correlations that make electrons heavier are left out."], "structure": {"cell": {"a": 3.22, "c": 9.54}, "sites": [["Hf", "1a", 0, 0, 0], ["Hf", "2g", 0, 0, 0.3174], ["Mn", "2h", 0.5, 0.5, 0.1711], ["Ga", "1d", 0.5, 0.5, 0.5]], "relaxed_in": "r²SCAN", "starting_structure": "a guess, made by putting other elements into a known structure and scaling its cell"}, "values": {"plasma_frequency_eV": 3.4, "rms_fermi_velocity_1e5_m_per_s": 3.89, "resistivity_times_mean_free_path_1e-16_ohm_m2": 19.2, "lowest_plasma_frequency_eV": 2.18, "highest_plasma_frequency_eV": 3.87, "resistivity_times_mean_free_path_along_best_axis_1e-16_ohm_m2": 14.9, "resistivity_times_mean_free_path_along_worst_axis_1e-16_ohm_m2": 45.0}, "ground_state": {"method": "r²SCAN", "program": "dft", "energy_above_hull_meV_per_atom": 142, "magnetic_order": "none"}, "notes_on_the_results": {"notes": ["The plasma frequency is 3.87 eV in the ab plane and 2.18 along c, with a root mean square of 3.40. On their own k-mesh, these sums have 0.48 states per eV and atom at the Fermi level.", "The resistivity times λ is 14.9 × 10⁻¹⁶ Ω m² in the ab plane and 45.0 along c, with a harmonic mean of 19.2."]}, "run_times": {"this_property": ["r²SCAN single point with band energies, 3 runs (6 atoms, 432 k-points): from 13 s (bands at 84 k-points) to 27 s (bands at 320 k-points) on 4 vCPUs (AMD EPYC), summing to 58 s.", "BoltzTraP2, band interpolation and Boltzmann transport, 2 runs (6 atoms, 7 bands): 3 s (84 irreducible k-points) and 3 s (198 irreducible k-points) on 4 vCPUs (AMD EPYC).", "Together these used 4.3 vCPU-minutes."]}}